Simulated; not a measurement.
{"series": "Local modes of La_Zr–H_i(0) across hosts", "what_changes": "the host", "about": "These values are gathered from the members' own records, and the series may have further members that aren't given here. A pair of members is compared in the methods that have both. The methods disagree on it if two put it in opposite orders, each by more than any stated margin, and it's otherwise too close to tell if one is within that margin. Signs are counted likewise. A percentage is null where the mean size is within the margin. Agreement between methods doesn't show that they're right.", "quantities": [{"quantity": "the harmonic wavenumber of the highest local vibrational mode of the defect's light atoms and their neighbours, in cm⁻¹", "methods_and_checks": ["Plane-wave PAW DFT in VASP, by finite displacements, in cells of 64 to 224 sites. Each method relaxes the defect itself, on one fixed lattice. A mode counts as local only outside the host's phonon bands, so a defect with none may still vibrate faster than one whose mode lies in a gap between them. Another method's value is for the mode that is highest in r²SCAN, though it may not be that method's own highest. It's r²SCAN's value times their ratio, which may be from a smaller cell or fewer k-points. A small v is a vacancy. For modes of H, r²SCAN passed a check against 43 measured lines, mostly stretches, in Si, Ge, III–V and II–VI compounds and oxides. Taking the anharmonic fundamental where one is given, it was 3.3% off on average and 12% at worst, and its changes between defects in one host were 15% off, with the right sign in all 61 that were over 3%. Ten of those stretches have only a harmonic value, which was 5% too high on average. With the same anharmonic shifts, HSE06 was about 4% off (mostly too high), PBEsol 6% (mostly too low) and RPBE 3%."], "members": [{"member": "Hf₀.₅Zr₀.₅O₂ in hafnia's polar orthorhombic form, with Hf and Zr in alternate (001) planes", "note": "In r²SCAN it lies 358% above the host's phonon bands. The light atom with the largest share is H (94%), which is nearest to O at 0.97 Å and Hf at 2.40 Å.", "r²SCAN": 3586.0, "HSE06": 3656.0, "PBEsol": 3361.0, "RPBE": 3501.0}, {"member": "monoclinic ZrO₂", "note": "In r²SCAN it lies 321% above the host's phonon bands. The light atom with the largest share is H (94%), which is nearest to O at 0.98 Å and Zr at 2.29 Å. Its form may be metastable in r²SCAN.", "r²SCAN": 3391.0, "HSE06": 3517.0, "PBEsol": 3130.0, "RPBE": 3239.0}, {"member": "zircon, ZrSiO₄", "note": "In r²SCAN it lies 196% above the host's phonon bands. The light atom with the largest share is H (94%), which is nearest to O at 0.99 Å.", "r²SCAN": 3265.0, "HSE06": 3376.0, "PBEsol": 2868.0, "RPBE": 3057.0}], "agreement": {"margin": 10.0, "all methods": {"on_each_member's_sign": {"agree": 3, "disagree": 0}, "on_each_pair's_order": {"agree": 3, "disagree": 0}}, "HSE06 against r²SCAN": {"on_each_member's_sign": {"agree": 3, "disagree": 0}, "on_each_pair's_order": {"agree": 3, "disagree": 0}, "mean_difference": 102.0, "mean_absolute_difference_as_percent_of_the_mean_size": 3.0, "mean_absolute_difference_in_changes_between_members_as_percent_of_their_mean_size": 17.4}, "PBEsol against r²SCAN": {"on_each_member's_sign": {"agree": 3, "disagree": 0}, "on_each_pair's_order": {"agree": 3, "disagree": 0}, "mean_difference": -294.0, "mean_absolute_difference_as_percent_of_the_mean_size": 8.6, "mean_absolute_difference_in_changes_between_members_as_percent_of_their_mean_size": 53.6}, "RPBE against r²SCAN": {"on_each_member's_sign": {"agree": 3, "disagree": 0}, "on_each_pair's_order": {"agree": 3, "disagree": 0}, "mean_difference": -148.0, "mean_absolute_difference_as_percent_of_the_mean_size": 4.3, "mean_absolute_difference_in_changes_between_members_as_percent_of_their_mean_size": 38.3}}}]}